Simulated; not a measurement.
{"formula": "La2Au6Ga3", "space_group": "R-3c", "property": "orbital make-up of the electronic states", "method": {"name": "r²SCAN, with Löwdin's projections of the states", "program": "our DFT code", "known_error": "In our tests on 61 crystals, our DFT code and VASP agreed within 0.05 eV on a centre and 1 point on a share nine times in ten, but another choice of orbitals often changes a share by 10 to 60% of itself, and typically moves a centre by 0.1 eV, or by 0.3 for an early metal's d and 0.7 for a metal's p."}, "notes": ["Our DFT code projects the states on free atoms' orbitals, made orthogonal by Löwdin's method, and our own script averages over energy, so counts and shares are approximate.", "A shell's centre is the mean energy of the middle 80% of its filled states, over all its element's atoms, and its marks are the means around their 10% and 90% points. Its count includes its share of the bonds, so a formally empty shell has one too.", "Energies are from the Fermi level, and states are counted down to −12 eV, or −17 for La 5d, Ga 4s and Ga 4p. A shell may have gaps between its marks, so its centre is a mean and needn't be a level. Weight in a distant band can pull a mark far out, and the centre too.", "Densities of states are of both spins, and are converged to about 5%, except beside narrow peaks and in dips. Those at the Fermi level are averaged over about 0.1 eV, so beside a steep edge they take in its tail.", "The rest of the states lies in shells that aren't named, such as most elements' outer s, or in no orbital, as between the atoms. Most metals' empty p shells aren't projected on, so their neighbours' counts and shares take in part of that weight.", "The d shell of La is wide enough to take in part of the neighbours' states, so its weight in the filled states and at the Fermi level can be too high.", "The f shell of La is empty in the free atom, so its count is mixed in from other states, and its weight in the filled states and at the Fermi level depends much on the projection.", "These states are calculated without spin–orbit coupling, which would split Au 5d."], "values": {"filled_shells": {"La 5d": {"electrons_per_atom": 2.1, "centre_eV": -2.79, "lower_mark_eV": -6.7, "upper_mark_eV": -0.2}, "La 4f": {"electrons_per_atom": 0.2, "centre_eV": -2.41, "lower_mark_eV": -5.8, "upper_mark_eV": -0.2}, "Au 5d": {"electrons_per_atom": 9.6, "centre_eV": -4.98, "lower_mark_eV": -6.2, "upper_mark_eV": -3.5}, "Ga 4s": {"electrons_per_atom": 1.2, "centre_eV": -7.08, "lower_mark_eV": -10.0, "upper_mark_eV": -1.6}, "Ga 4p": {"electrons_per_atom": 2.5, "centre_eV": -3.77, "lower_mark_eV": -7.6, "upper_mark_eV": -0.5}}, "states_at_the_fermi_level_per_eV_per_atom": 0.51, "mean_states_per_eV_per_atom_in_ranges_from_the_fermi_level": {"−1.5 to 0 eV": 0.4, "−0.3 to 0 eV": 0.51, "0 to 0.3 eV": 0.53, "0 to 1.5 eV": 0.38}, "shares_at_the_fermi_level_percent": {"La 5d": 41, "Ga 4p": 21, "Au 5d": 9, "Ga 4s": 4, "La 4f": 4, "the rest": 21}, "states_at_the_fermi_level_per_eV_per_atom_of_its_element": {"La 5d": 1.14, "La 4f": 0.12, "Au 5d": 0.081, "Ga 4s": 0.083, "Ga 4p": 0.4}}, "structure": {"cell": {"a": 8.459, "c": 21.689}, "sites": [["La", "12c", 0, 0, 0.0917], ["Au", "36f", 0.0084, 0.3612, 0.3491], ["Ga", "18e", 0.1881, 0, 0.25]], "relaxed_in": "r²SCAN", "starting_structure": "a guess, made by putting other elements into another crystal's structure, and relaxing or resizing it with learned potentials"}, "ground_state": {"method": "r²SCAN", "program": "our DFT code", "energy_above_hull_meV_per_atom": 6, "magnetic_order": "none"}, "notes_on_the_results": {"notes": ["Within 1.5 eV of the Fermi level the density of states, per eV and atom and averaged over about 0.1 eV, is highest (0.63) at the upper end of that range. Within 1.5 eV of the Fermi level it is lowest (0.21) at +0.70 eV."]}, "run_times": {"this_property": ["Our DFT code, r²SCAN single point with density of states (22 atoms, 5×5×5 k-mesh, 10×10×10 k-mesh for the density of states): 67 s on 16 vCPUs (Intel Xeon)."]}}